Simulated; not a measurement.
{"material": "MgIn3", "structure_type": "space group Pm-3m", "space_group": "Pm-3m (221)", "method": "Plane-wave PAW DFT, on a perfect, fully ordered crystal. r²SCAN, PBEsol and RPBE each relaxed it at 0 K within its space group, and searched its primitive cell for a lower electronic or magnetic state. Each keeps its own lattice. The main method is r²SCAN, whose lattice and moments any further method takes, with no such search. Spin–orbit coupling is left out unless it's named. The values are thermal means at 295 K over the interpolated bands' Fermi surface, of both spins. ρλ is the resistivity times the mean free path if every state has the same path, and at equal specularity and reflection a lower one usually means that walls and grain boundaries cost less. Its mean is that of the mean conductivity. The ballistic conductance is per area of the named plane. Sheets are counted in the double-zone scheme where the space group sticks bands together. These values have no lab check of their own.", "conventional_cell_by_method": {"r²SCAN": {"a_A": 4.5981}, "PBEsol": {"a_A": 4.5727}, "RPBE": {"a_A": 4.7302}}, "primitive_cell_in_r²SCAN": {"vectors_A": [[4.5981, 0.0, 0.0], [0.0, 4.5981, 0.0], [0.0, 0.0, 4.5981]], "fractional_sites": [["Mg", 0.0, 0.0, 0.0], ["In", 0.0, 0.5, 0.5], ["In", 0.5, 0.0, 0.5], ["In", 0.5, 0.5, 0.0]]}, "by_method": {"r²SCAN": {"rho_lambda_1e-16_ohm_m2": 9.69, "ballistic_conductance_1e15_S_m2": {"(001)": 0.767, "(110)": 0.782, "(111)": 0.764, "mean over all planes": 0.774}, "area_of_both_spins_per_A2": 31.5, "mean_speed_1e5_m_s": 15.1, "states_per_eV_and_atom": 0.326}, "PBEsol": {"rho_lambda_1e-16_ohm_m2": 9.31, "ballistic_conductance_1e15_S_m2": {"(001)": 0.798, "(110)": 0.814, "(111)": 0.799, "mean over all planes": 0.806}, "area_of_both_spins_per_A2": 32.8, "mean_speed_1e5_m_s": 14.5, "states_per_eV_and_atom": 0.352}, "RPBE": {"rho_lambda_1e-16_ohm_m2": 9.84, "ballistic_conductance_1e15_S_m2": {"(001)": 0.755, "(110)": 0.77, "(111)": 0.76, "mean over all planes": 0.762}, "area_of_both_spins_per_A2": 31.1, "mean_speed_1e5_m_s": 13.9, "states_per_eV_and_atom": 0.381}, "r²SCAN with spin–orbit coupling": {"rho_lambda_1e-16_ohm_m2": 9.81, "ballistic_conductance_1e15_S_m2": {"(001)": 0.758, "(110)": 0.773, "(111)": 0.755, "mean over all planes": 0.765}, "area_of_both_spins_per_A2": 31.2, "mean_speed_1e5_m_s": 15.1, "states_per_eV_and_atom": 0.323}, "LAK": {"rho_lambda_1e-16_ohm_m2": 9.45, "ballistic_conductance_1e15_S_m2": {"(001)": 0.792, "(110)": 0.801, "(111)": 0.779, "mean over all planes": 0.794}, "area_of_both_spins_per_A2": 32.4, "mean_speed_1e5_m_s": 15.5, "states_per_eV_and_atom": 0.325}, "TASK": {"rho_lambda_1e-16_ohm_m2": 10.3, "ballistic_conductance_1e15_S_m2": {"(001)": 0.715, "(110)": 0.74, "(111)": 0.723, "mean over all planes": 0.73}, "area_of_both_spins_per_A2": 29.8, "mean_speed_1e5_m_s": 15.8, "states_per_eV_and_atom": 0.308}, "HSE06": {"rho_lambda_1e-16_ohm_m2": 9.44, "ballistic_conductance_1e15_S_m2": {"(001)": 0.789, "(110)": 0.802, "(111)": 0.785, "mean over all planes": 0.794}, "area_of_both_spins_per_A2": 32.4, "mean_speed_1e5_m_s": 16.2, "states_per_eV_and_atom": 0.313}}, "mean_rho_lambda": {"range_across_methods_as_percent_of_their_mean": 9.9, "over_copper's_in_the_same_functional": {"r²SCAN": 1.47, "PBEsol": 1.43, "RPBE": 1.42, "r²SCAN with spin–orbit coupling": 1.49, "LAK": 1.43, "TASK": 1.56, "HSE06": 1.43}}, "sheets_in_r²SCAN_at_0_K_with_at_least_1_percent_of_the_area": [{"copies": 1, "form": "closed, around electrons", "percent_of_the_area": 40.0, "mean_speed_1e5_m_s": 16.1}, {"copies": 1, "form": "closed, around electrons", "percent_of_the_area": 17.0, "mean_speed_1e5_m_s": 16.6}, {"copies": 1, "form": "closed, around electrons", "percent_of_the_area": 5.6, "mean_speed_1e5_m_s": 12.6}, {"copies": 1, "form": "closed, around electrons", "percent_of_the_area": 5.1, "mean_speed_1e5_m_s": 11.4}, {"copies": 3, "form": "closed, around holes", "percent_of_the_area": 15.0, "mean_speed_1e5_m_s": 15.8}, {"copies": 8, "form": "closed, around holes", "percent_of_the_area": 16.0, "mean_speed_1e5_m_s": 13.1}, {"copies": 12, "form": "closed, around electrons", "percent_of_the_area": 1.3, "mean_speed_1e5_m_s": 9.44}], "percent_of_the_projected_states_within_0.1_eV_of_the_Fermi_level_in_r²SCAN": {"Mg s": 9, "Mg p": 3, "Mg d": 1, "In s": 25, "In p": 61, "In d": 2}, "run_times": ["r²SCAN relaxation of the crystal, with a search for lower electronic states, in the DFT code (4 atoms): 31 s on 32 vCPUs (Intel Xeon).", "PBEsol relaxation of the crystal, with a search for lower electronic states, in the DFT code (4 atoms): 15 s on 32 vCPUs (Intel Xeon).", "RPBE relaxation of the crystal, with a search for lower electronic states, in the DFT code (4 atoms): 27 s on 32 vCPUs (Intel Xeon).", "r²SCAN Fermi surface, in the DFT code (4 atoms): 10 s on 16 vCPUs (Intel Xeon 6975P-C).", "PBEsol Fermi surface, in the DFT code (4 atoms): 7 s on 16 vCPUs (Intel Xeon).", "RPBE Fermi surface, in the DFT code (4 atoms): 8 s on 16 vCPUs (AMD EPYC 9755).", "r²SCAN with spin–orbit coupling Fermi surface, in the DFT code (4 atoms): 8 s on 16 vCPUs (AMD EPYC 9R45).", "LAK Fermi surface, in the DFT code (4 atoms): 8 s on 16 vCPUs (AMD EPYC).", "TASK Fermi surface, in the DFT code (4 atoms): 6 s on 16 vCPUs (AMD EPYC).", "HSE06 Fermi surface, in the DFT code (4 atoms): 17 s on 16 vCPUs (AMD EPYC 9755)."]}